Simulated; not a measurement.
{"material": "amorphous Mg₅₅Si₃₇Ti₈ oxynitride with 36% N", "family": "silicate, aluminate and oxynitride glasses", "design": {"Al": 0, "Mg": 55, "Sr": 0, "La": 0, "Y": 0, "Sc": 0, "Ta": 0, "Ti": 8, "nitrogen": 36}, "nominal_atomic_percent": {"Mg": 24.68, "Si": 16.6, "Ti": 3.59, "O": 35.28, "N": 19.85}, "method": "One small cell of this glass, which a learned potential quenched from the melt. r²SCAN in the DFT code relaxed the atoms without spin, in a cell whose volume the potential had set, and HSE06 was run on the result. A gap lies between a cell's highest filled and lowest empty levels at Γ, so tail and defect states count. The formation energy is from the elements' crystals and O₂ and N₂ molecules, with no correction. The quench is many orders of magnitude faster than any real melt's, and the glass has no hydrogen or pores, so a deposited film may be denser or lighter. This composition may crystallise, unmix or lose nitrogen when it is really melted.", "check_against_measurements": "None of these values has been checked against measurements.", "atoms_in_the_cell": {"Mg": 20, "N": 16, "O": 28, "Si": 13, "Ti": 3}, "shows_crystalline_order": false, "formation_energy_ev_per_atom": -2.198, "r2scan_gap_ev": 2.442, "hse06_gap_ev": 3.498, "relaxation": {"converged": true, "steps": 7, "energy_change_ev": -0.157, "largest_force_left_ev_per_angstrom": 0.017}, "structure_from_the_learned_potential": {"cubic_cell_side_angstrom": 9.802, "positions_angstrom": {"Mg": [[6.087, 5.791, 6.484], [8.832, 8.735, 4.281], [1.63, 0.29, 4.3], [2.474, 3.344, 1.943], [0.835, 2.24, 9.497], [7.363, 0.56, 2.686], [1.144, 3.58, 5.47], [8.571, 4.92, 0.866], [9.567, 5.85, 6.822], [9.636, 0.489, 7.044], [2.614, 0.063, 1.409], [0.319, 5.401, 3.249], [6.698, 3.477, 2.198], [7.005, 6.759, 2.471], [4.798, 2.779, 6.51], [4.41, 9.229, 7.98], [3.254, 5.051, 7.862], [1.385, 8.175, 8.498], [4.406, 4.755, 4.254], [4.986, 8.514, 3.757]], "N": [[3.421, 0.274, 3.321], [0.477, 7.551, 3.225], [6.136, 5.135, 0.769], [8.919, 4.06, 5.951], [5.479, 1.76, 2.225], [8.923, 2.134, 8.269], [3.391, 5.981, 0.112], [8.146, 5.004, 3.066], [7.506, 0.404, 0.509], [8.656, 2.842, 1.135], [6.288, 2.567, 9.475], [5.361, 7.966, 6.048], [0.574, 5.853, 1.182], [6.769, 2.469, 6.556], [7.977, 0.061, 5.827], [7.802, 2.427, 3.945]], "O": [[4.986, 6.882, 2.44], [5.741, 0.801, 4.624], [9.556, 0.529, 3.259], [1.32, 8.497, 0.696], [2.588, 3.303, 7.044], [2.975, 7.629, 4.673], [7.693, 4.506, 8.381], [6.627, 8.431, 8.603], [3.947, 4.54, 2.373], [5.174, 4.526, 7.894], [1.336, 1.52, 5.794], [3.034, 7.941, 7.388], [9.185, 8.791, 8.399], [1.423, 1.696, 1.527], [7.884, 6.828, 6.466], [4.094, 2.812, 4.535], [8.506, 7.693, 0.921], [1.054, 5.869, 5.213], [6.288, 4.704, 4.895], [3.925, 5.706, 6.032], [1.861, 3.838, 0.042], [4.105, 0.093, 0.02], [1.605, 0.855, 8.253], [3.908, 1.063, 6.972], [1.071, 3.545, 3.447], [7.067, 8.52, 3.327], [1.214, 6.004, 8.321], [0.737, 8.604, 5.571]], "Si": [[7.935, 1.976, 9.654], [7.985, 8.761, 9.507], [7.815, 4.122, 4.519], [8.098, 3.236, 7.231], [0.354, 7.504, 1.532], [1.769, 5.478, 0.043], [3.797, 7.341, 6.092], [4.536, 1.481, 3.665], [7.135, 1.448, 5.288], [1.338, 7.383, 4.671], [2.403, 1.648, 7.062], [6.185, 4.237, 9.131], [4.532, 5.716, 1.338]], "Ti": [[9.672, 2.266, 2.662], [5.554, 1.054, 0.554], [7.084, 8.411, 6.718]]}}, "structure_relaxed_by_dft": {"cubic_cell_side_angstrom": 9.802, "positions_angstrom": {"Mg": [[6.116, 5.758, 6.537], [8.815, 8.721, 4.299], [1.606, 0.284, 4.289], [2.45, 3.378, 1.922], [0.88, 2.267, 9.469], [7.382, 0.555, 2.699], [1.116, 3.53, 5.457], [8.561, 4.952, 0.919], [9.579, 5.847, 6.822], [9.643, 0.468, 7.052], [2.624, 0.071, 1.404], [0.284, 5.393, 3.272], [6.715, 3.455, 2.17], [7.003, 6.77, 2.519], [4.8, 2.8, 6.514], [4.404, 9.255, 7.973], [3.227, 5.018, 7.875], [1.417, 8.185, 8.537], [4.416, 4.742, 4.255], [5.009, 8.54, 3.767]], "N": [[3.4, 0.264, 3.326], [0.474, 7.57, 3.226], [6.103, 5.086, 0.759], [8.913, 4.059, 5.947], [5.461, 1.779, 2.219], [8.943, 2.144, 8.262], [3.392, 6.049, 0.091], [8.1, 5.033, 3.076], [7.58, 0.399, 0.537], [8.66, 2.873, 1.126], [6.308, 2.529, 9.433], [5.351, 7.974, 6.101], [0.592, 5.839, 1.201], [6.751, 2.454, 6.557], [7.967, 0.042, 5.851], [7.792, 2.42, 3.954]], "O": [[5.016, 6.906, 2.42], [5.738, 0.779, 4.594], [9.55, 0.533, 3.255], [1.334, 8.497, 0.719], [2.533, 3.293, 7.027], [2.98, 7.631, 4.683], [7.634, 4.524, 8.313], [6.682, 8.443, 8.612], [3.888, 4.603, 2.382], [5.123, 4.459, 7.894], [1.312, 1.497, 5.793], [3.022, 7.958, 7.386], [9.242, 8.789, 8.414], [1.434, 1.71, 1.507], [7.914, 6.838, 6.436], [4.092, 2.809, 4.532], [8.521, 7.67, 0.922], [1.043, 5.873, 5.201], [6.279, 4.703, 4.929], [3.915, 5.701, 6.048], [1.918, 3.868, 0.007], [4.131, 0.133, 0.029], [1.62, 0.849, 8.241], [3.9, 1.079, 6.956], [1.032, 3.524, 3.435], [7.071, 8.532, 3.328], [1.208, 6.007, 8.321], [0.727, 8.598, 5.578]], "Si": [[7.957, 1.969, 9.655], [8.043, 8.764, 9.519], [7.794, 4.113, 4.512], [8.089, 3.225, 7.217], [0.366, 7.496, 1.538], [1.781, 5.505, 0.043], [3.785, 7.331, 6.105], [4.516, 1.469, 3.665], [7.119, 1.433, 5.292], [1.335, 7.39, 4.67], [2.394, 1.64, 7.042], [6.167, 4.206, 9.113], [4.522, 5.746, 1.328]], "Ti": [[9.686, 2.237, 2.618], [5.596, 1.044, 0.559], [7.087, 8.4, 6.714]]}}, "run_times": ["a learned potential's quench at 7 K/ps in LAMMPS, 4 melts to a run, 4 runs (397 to 401 atoms): 4,176 to 4,391 s each on 4 vCPUs (AMD EPYC).", "a learned potential's quench of 6 small cells in LAMMPS (80 atoms): 273 s on 4 vCPUs (AMD EPYC).", "r²SCAN relaxation, 6 runs (80 to 81 atoms): 20 to 79 s each on 16 vCPUs (AMD EPYC).", "r²SCAN single point, 6 runs (80 to 81 atoms): 6 to 25 s each on 16 vCPUs (AMD EPYC, Intel Xeon).", "HSE06 single point, 6 runs (80 to 81 atoms): 13 to 39 s each on 16 vCPUs (AMD EPYC, Intel Xeon)."]}